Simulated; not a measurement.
{"material": "Cmc2₁ Ca₃Ti₂O₇(100) on F-43m BeTe(100)", "family": "junctions of semiconductors and insulators", "design": {"substrate": "BeTe", "film": "Ca3Ti2O7", "fit": 1}, "method": "One abrupt interface between two stoichiometric slabs in vacuum, at 0 K, with the film strained to the substrate. Indices are on the axes of each space group's standard setting. Each crystal was relaxed beforehand in r²SCAN+rVV10 in VASP. The learned potential PET-MAD ranked its faces and endings, and with D3 chose the arrangement, and but for magnetic metals and some other magnets set the film's thinning and inner displacements and each slab's far face, which DFT holds as they are. r²SCAN+rVV10 in our DFT code (PAW, 480 eV, dipole correction) relaxed up to 6 Å on each side of the interface, and the same atoms of each slab alone, for up to three pairs of endings. The values are those of the pair with the highest work of separation less the cost of its two cuts, which is the potential's less what the bare slabs gain in DFT. Band edges are those of the unstrained bulk crystals in HSE06, plus any spin–orbit shift from r²SCAN in VASP, lined up by the atoms' potentials in each slab's middle, and followed to the interface along any field there.", "check_against_measurements": {"summary": "The valence offsets were compared with published measurements on 103 pairs, whatever face was measured, and the conduction offsets on 40, many of them derived from measured gaps. They were 0.91 and 0.93 eV off (root mean square). Half of the valence offsets were within 0.38 eV, but 19 missed by over 1 eV, and the worst by 3.9 eV. Sorted afterwards, those with a face that is said to be made neutral by a partly filled plane, or with a warning of a field, did no better than predicting no change, and those with a gap of over 6 eV were about 1.2 eV off. The work and the dipole are unchecked. About a fifth of the library was added after this comparison: most of its magnets, ordered alloys and semimetals, every crystal of over 24 atoms, and those with Pr, Nd or a noble gas.", "properties": {"valence offset": {"bar": "missed, with a mean error in a change of 0.92 eV, against a bar of 0.35 and 1.76 for predicting no change", "least_change_taken_as_resolved": "0.95 eV"}, "conduction offset": {"bar": "missed, with a mean error in a change of 0.70 eV, against a bar of 0.35 and 1.42 for predicting no change", "least_change_taken_as_resolved": "0.95 eV"}}}, "known_limit": "Our DFT code often warns that a k-mesh, which is shifted off Γ, lacks the crystal's symmetry. For 107 bulk crystals with that warning, the HSE06 gaps were within 0.1 eV of VASP's. Its effect on the slabs is untested.", "warnings": ["Nothing tests how far the two crystals would react in time, or whether this interface could be grown. Other faces, endings or oxygen contents can give very different values."], "caution": "Some of these results are doubtful; see the notes after them.", "substrate": {"formula": "BeTe", "space_group": "F-43m", "lattice_lengths_A": [5.645, 5.645, 5.645], "face": "(100)", "cells_in_the_ending": 2, "outer_planes_before_relaxing": "Be, Te₂ at 1.4 Å, Be₂ at 2.8 Å", "on_the_relaxed_bare_face": "each element's outermost atom lies at a depth of 0.0 Å for Te and 0.6 Å for Be", "hse06_gap_eV": 2.38, "r2scan_rvv10_gap_without_spin_orbit_coupling_eV": 2.3, "spin_orbit_coupling_included": true, "bare_ionisation_energy_eV": 5.87, "bare_electron_affinity_eV": 3.48}, "film": {"formula": "Ca3Ti2O7", "space_group": "Cmc2_1", "lattice_lengths_A": [19.41, 5.4, 5.436], "face": "(100)", "cells_in_the_ending": 1, "outer_planes_before_relaxing": "Ca₂O₂, Ti₂O₂ at 1.8 Å, O₂ at 2.2 Å", "on_the_relaxed_bare_face": "each element's outermost atom lies at a depth of 0.0 Å for O, 0.2 Å for Ca and 1.8 Å for Ti", "note": "The lattice lengths are the unstrained crystal's, and the bare levels the strained film's.", "hse06_gap_eV": 4.03, "r2scan_rvv10_gap_without_spin_orbit_coupling_eV": 2.87, "spin_orbit_coupling_included": false, "bare_ionisation_energy_eV": 5.54, "bare_electron_affinity_eV": 1.51}, "fit": "1 cell of Ca₃Ti₂O₇(100) on 2 of BeTe(100), with [001] along [001], in 31.9 Å² and 76 atoms; the film is strained by +4.5% and +3.9% in the plane and −3.1% along its normal", "values": {"valence_offset_eV": -3.22, "conduction_offset_eV": -1.58, "work_of_separation_J_per_m2": 1.64, "shortest_distance_across_A": 1.5, "interface_dipole_eV": -3.55, "alignment": "staggered (type II), with the lower conduction edge in Ca₃Ti₂O₇ and the higher valence edge in BeTe"}, "standard_errors": {}, "definitions": {"valence_offset_eV": "The film's valence edge less the substrate's.", "conduction_offset_eV": "The film's conduction edge less the substrate's.", "work_of_separation_J_per_m2": "The energy to part the interface into two relaxed slabs, with the film still strained.", "shortest_distance_across_A": "The shortest distance between an atom of the substrate and one of the film.", "interface_dipole_eV": "How far joining raises the film's levels against the substrate's, from where a common vacuum level puts them."}, "search": ["the learned potential PET-MAD, with D3's dispersion, relaxed 32 placings of 2 pairs of endings, and has a work of separation of 1.74 J/m² for this one", "BeTe(100) is made neutral by a partly filled outer plane, and ends, before relaxing and in 2 cells of its face, in Be, Te₂ at 1.4 Å, Be₂ at 2.8 Å", "Ca₃Ti₂O₇ ends, before relaxing and in one cell of its face, in Ca₂O₂, Ti₂O₂ at 1.8 Å, O₂ at 2.2 Å"], "other_endings": ["in the same DFT with BeTe ending in Te, Be₂ at 1.4 Å, Te₂ at 2.8 Å, which ranks 1.38 J/m² behind: valence offset +0.68 eV, conduction offset +2.33 eV, dipole −0.17 eV and work of separation 0.32 J/m², with a bare ionisation energy of 6.40 eV for BeTe and O–Te nearest across (its joined cell's furthest atom, of Be, moved 0.54 Å)"], "bonding": "shortest distance across 1.50 Å (O–Be, the film's atom first); contacts within 1.17 times their covalent radii and 0.7 Å of both atoms' shortest: O–Be 3.1 per nm² at 1.50 Å, Ca–Te 6.3 per nm² at 3.17–3.21 Å", "structure": {"cell_A": [[3.992, 3.992, 0.0], [-3.992, 3.992, 0.0], [0.0, 0.0, 50.4]], "symbols": "Be Te Te Be Be Te Te Be Be Te Te Be Be Te Te Be Be Te Te Be Be Te Te Be Be Te Te Be O O Ca Ca O O Ti Ti O O Ca Ca O O O O Ti Ti O O Ca Ca O O O O Ca Ca O O Ti Ti O O Ca Ca O O O O Ti Ti O O Ca Ca O O", "substrate_atoms": 28, "positions_from_the_learned_potential_A": [[-1.92, 5.99, 7.23], [-1.99, 3.79, 6.99], [2.0, 4.19, 6.99], [0.0, 0.01, 8.45], [0.0, 3.98, 8.46], [-0.01, 5.99, 9.9], [0.01, 2.0, 9.91], [2.0, 2.0, 11.31], [-2.0, 2.0, 11.31], [-2.0, 3.99, 12.72], [2.0, 3.99, 12.72], [0.0, 0.0, 14.13], [-0.0, 3.99, 14.13], [-0.0, 5.99, 15.54], [-0.0, 2.0, 15.54], [2.0, 2.0, 16.95], [-2.0, 2.0, 16.95], [-2.0, 3.99, 18.37], [2.0, 3.99, 18.37], [0.0, 0.01, 19.78], [-0.0, 3.98, 19.77], [0.01, 5.98, 21.15], [-0.01, 2.0, 21.19], [-1.97, 5.97, 22.55], [1.96, 5.97, 22.61], [-2.11, 4.01, 23.96], [2.06, 3.95, 24.03], [-0.04, 3.63, 25.1], [-2.28, 5.31, 43.41], [2.34, 4.68, 43.41], [0.31, 7.49, 43.16], [0.54, 3.28, 43.16], [0.15, 5.46, 41.91], [-1.5, 3.12, 41.92], [-1.7, 5.25, 41.64], [2.28, 5.27, 41.64], [0.1, 0.86, 41.29], [1.88, 3.07, 41.29], [0.11, 3.08, 39.71], [0.11, 7.08, 39.71], [1.86, 5.47, 39.73], [-1.51, 4.81, 39.73], [1.92, 3.08, 38.18], [0.12, 0.9, 38.18], [2.28, 5.25, 37.85], [-1.72, 5.25, 37.85], [-1.53, 3.11, 37.58], [0.14, 5.42, 37.59], [0.44, 3.3, 36.23], [0.32, 7.4, 36.24], [2.35, 4.72, 36.01], [-2.23, 5.31, 36.01], [-0.24, 3.31, 34.07], [0.36, 6.72, 34.07], [2.31, 5.4, 33.85], [-1.55, 5.29, 33.85], [2.14, 3.42, 32.5], [0.47, 1.11, 32.5], [0.27, 3.26, 32.23], [0.29, 7.25, 32.24], [-1.88, 2.89, 31.91], [-0.07, 5.08, 31.9], [-1.9, 5.06, 30.38], [2.13, 5.09, 30.35], [-0.12, 7.46, 30.34], [0.48, 2.8, 30.33], [-0.15, 5.04, 28.81], [-1.85, 2.86, 28.75], [0.29, 7.26, 28.42], [0.24, 3.28, 28.52], [0.45, 1.13, 28.12], [2.09, 3.47, 28.18], [-1.62, 5.44, 26.8], [2.3, 5.45, 26.81], [0.32, 6.6, 26.75], [-0.21, 3.34, 26.55]], "relaxed_positions_A": [[-1.92, 5.99, 7.23], [-1.99, 3.79, 6.99], [2.0, 4.19, 6.99], [0.0, 0.01, 8.45], [0.0, 3.98, 8.46], [-0.01, 5.99, 9.9], [0.01, 2.0, 9.91], [2.0, 2.0, 11.31], [-2.0, 2.0, 11.31], [-2.0, 3.99, 12.72], [2.0, 3.99, 12.72], [0.0, 0.0, 14.13], [0.0, 3.99, 14.13], [0.0, 5.99, 15.54], [0.0, 2.0, 15.54], [2.0, 2.0, 16.95], [-2.0, 2.0, 16.95], [-2.0, 3.99, 18.37], [2.0, 3.99, 18.37], [0.0, 0.01, 19.77], [-0.0, 3.98, 19.77], [0.01, 5.99, 21.16], [-0.01, 2.0, 21.2], [-1.97, 5.96, 22.55], [1.96, 5.97, 22.6], [-2.11, 4.02, 23.99], [2.06, 3.95, 24.04], [-0.04, 3.64, 25.11], [-2.27, 5.3, 43.43], [2.34, 4.67, 43.43], [0.31, 7.49, 43.18], [0.54, 3.28, 43.18], [0.15, 5.46, 41.93], [-1.49, 3.12, 41.94], [-1.7, 5.25, 41.65], [2.29, 5.26, 41.66], [0.11, 0.86, 41.31], [1.88, 3.07, 41.3], [0.11, 3.07, 39.73], [0.11, 7.07, 39.73], [1.86, 5.46, 39.75], [-1.5, 4.81, 39.75], [1.93, 3.08, 38.19], [0.12, 0.89, 38.19], [2.29, 5.25, 37.86], [-1.72, 5.25, 37.87], [-1.53, 3.1, 37.6], [0.15, 5.42, 37.6], [0.45, 3.29, 36.25], [0.32, 7.39, 36.25], [2.35, 4.72, 36.03], [-2.23, 5.31, 36.03], [-0.23, 3.31, 34.08], [0.36, 6.72, 34.09], [2.32, 5.4, 33.86], [-1.55, 5.29, 33.87], [2.14, 3.42, 32.51], [0.47, 1.11, 32.52], [0.28, 3.25, 32.25], [0.29, 7.24, 32.25], [-1.87, 2.89, 31.92], [-0.07, 5.08, 31.92], [-1.92, 5.03, 30.38], [2.11, 5.07, 30.35], [-0.11, 7.48, 30.38], [0.51, 2.82, 30.35], [-0.16, 5.05, 28.84], [-1.85, 2.86, 28.78], [0.29, 7.26, 28.44], [0.24, 3.28, 28.53], [0.47, 1.13, 28.15], [2.1, 3.5, 28.2], [-1.62, 5.46, 26.81], [2.31, 5.45, 26.82], [0.33, 6.59, 26.77], [-0.2, 3.34, 26.57]], "largest_force_eV_per_A": 0.03}, "notes_on_the_results": {"warnings": ["BeTe's bare levels, and so the dipole, are those of its partly filled plane, and may be far from a real surface's. So may the line-up, where the crystals hardly bond.", "Alone, the slab of BeTe has rearranged, moving an atom of Be by 1.9 Å. Its bare levels are that slab's, and the work is measured against it."]}, "run_times": ["structure search with the learned potential PET-MAD and D3 (76 atoms): 281 s on 16 vCPUs (AMD EPYC).", "r²SCAN+rVV10 potentials and edges of a bulk crystal in our DFT code, 2 runs (2 to 24 atoms): 4 to 9 s each on 16 vCPUs (AMD EPYC).", "HSE06 band edges of a bulk crystal in our DFT code (2 atoms): 6 s on 16 vCPUs (Intel Xeon).", "HSE06 band edges of a bulk crystal in our DFT code (24 atoms): 19 s on 60 vCPUs (AMD EPYC).", "r²SCAN+rVV10 relaxation of a slab in our DFT code, 5 runs (28 to 76 atoms): 48 to 940 s each on 16 vCPUs (AMD EPYC, Intel Xeon).", "r²SCAN+rVV10 single point of a slab in our DFT code, 5 runs (28 to 76 atoms): 15 to 133 s each on 16 vCPUs (AMD EPYC, Intel Xeon)."]}